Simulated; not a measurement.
{"property": "how strain changes a point defect's energies", "host": "bixbyite In2O3", "formula": "In2O3", "defect": "Li on a site of In", "symbol": "Li_In", "method": "Plane-wave PAW DFT, in a supercell of 160 sites with one k-point away from Γ, Gaussian smearing of 0.01 eV and no symmetry, at 0 K and without vibrations, dispersion or spin–orbit coupling. Each charge starts from its own lowest site, structure and spin, which a search of many sites, rebonded shapes and random moves had found in r²SCAN and HSE06, without strain. HSE06 relaxed the atoms to 0.005 eV/Å without strain, and to 0.01 at each strain of the series. DD-r²SCAN and r²SCAN each moved the atoms again, without strain. Each method has its own lattice and elastic constants, and its cutoff's middle is 510 eV in HSE06, 570 eV in DD-r²SCAN and 570 eV in r²SCAN. DD-r²SCAN is a dielectric-dependent global hybrid on r²SCAN, whose 23.2% of exact exchange is the inverse of r²SCAN's optical permittivity. Each relaxed cell was searched for lower electronic states. A strained one starts from the unstrained structure and magnetic order, so another form may come lower under strain. Dipoles come from the stress less the perfect supercell's, averaged over the defect's own symmetry. Charged formation energies have Kumagai and Oba's correction, with r²SCAN's static permittivity and its slope in the strain. Their dipoles take the band edge's own slope, in place of the program's estimated offset.", "known_error": "Against measurements, and as a share of their mean size, HSE06 missed the volumes of 12 dopants in Si, Ge, GaAs and diamond by 20% on average, the pressure shifts of 16 levels in Si, Ge, GaAs and InP by 19%, and the traceless dipoles of 6 defects in Si and diamond by 26%, with every clear sign right. Most of those levels' shifts are largely the band's own. No other host was checked, and so no oxide or nitride.", "definitions": "Strain and stress are positive in tension. The conventional cell's a lies along x and its b in the plane of x and y, and tensors are listed as xx, yy, zz, yz, xz and xy. The elastic dipole is minus the formation energy's slope in the strain, with the atoms' chemical potentials fixed. The relaxation volume is that energy's slope in the pressure, where 1 Å³ is 6.24 meV/GPa. It's the crystal's change of volume at a fixed number of sites. An atom's listed neighbours are only its nearest, and may leave out bonds that are over about a tenth longer. A charged defect's values depend on where its electrons go, and have the Fermi level tied to the valence band's top unless they name the conduction band. Where a strain splits either edge, dipoles and slopes take its mean, while the series takes the highest valence state and the lowest conduction one. Under biaxial strain the crystal is a film on the named plane with a free face, and under uniaxial stress a bar along the named direction with free sides, both by linear elasticity. Slopes are for the printed orientation under each equivalent plane or direction. The series takes at each sign the one that lowers the energy most, as if the defect could turn. Each charge is oriented and turned by itself, so the difference of two charges' printed slopes needn't be a level's. The values hold only for the printed form and its copies under the host's symmetry. Any form on an unlike site or along an unlike bond wasn't strained, though it can lie close in energy and have slopes of the other sign.", "notes": ["By the search it can also take the charge +1, at which it wasn't strained."], "host_crystal": {"space_group": "Ia-3", "a_b_c_Å": {"HSE06": [10.139, 10.139, 10.139], "DD-r²SCAN": [10.079, 10.079, 10.079], "r²SCAN": [10.157, 10.157, 10.157]}, "volume_per_atom_Å3": {"HSE06": 13.03, "DD-r²SCAN": 12.8, "r²SCAN": 13.1}, "bulk_modulus_GPa": {"HSE06": 171, "DD-r²SCAN": 186, "r²SCAN": 169}, "elastic_constants_in_HSE06_GPa": {"C11": 260, "C12": 127, "C44": 67}, "band_gap_eV": {"HSE06": 2.64, "DD-r²SCAN": 3.67, "r²SCAN": 1.67}, "gap_under_pressure_meV_per_GPa": {"HSE06": 37.1, "DD-r²SCAN": 35.6, "r²SCAN": 33.7}, "dipole_to_add_per_unit_charge_for_the_conduction_band_in_HSE06_eV": [6.3, 6.3, 6.3, 0.0, 0.0, 0.0]}, "states": [{"charge": 0, "net_spin_μB": 0, "structure_in_HSE06": {"point_group_within_0.1_Å": "2", "in_words": "One Li has 6 O at 2.10 to 2.25 Å, and lies 0.20 Å from a site of In, which in the perfect crystal has 6 neighbours at a mean 2.19 Å. The host's other largest moves are O by 0.78 Å and O by 0.78 Å.", "nearest_atoms_Å": ["Li 0.00 0.00 0.00", "O -0.49 -1.97 -0.55", "O 0.49 -1.97 0.55", "O -1.44 0.96 -1.22", "O 1.43 0.96 1.23", "O 1.40 0.65 -1.64", "O -1.40 0.65 1.64"]}, "Bader_charges_and_volumes_in_HSE06": "Li +0.91 e and 3.2 Å³; the perfect host's In +1.97 e and 12.1 Å³; the perfect host's O -1.32 e and 13.6 Å³", "elastic_dipole_eV": {"HSE06": [-5.0, 1.9, -5.9, 0.0, -3.8, 0.0], "DD-r²SCAN": [-5.5, 1.6, -6.5, 0.0, -4.1, 0.0], "r²SCAN": [-5.4, 1.2, -6.3, 0.0, -3.7, 0.0]}, "relaxation_volume_Å3": {"HSE06": -2.8, "DD-r²SCAN": -3.0, "r²SCAN": -3.3}, "slopes_of_the_formation_energy": {"meV_per_%_of_biaxial_strain": {"(0 0 1)": {"HSE06": -27, "DD-r²SCAN": -26, "r²SCAN": -21}, "(0 1 0)": {"HSE06": 127, "DD-r²SCAN": 136, "r²SCAN": 130}, "(1 0 0)": {"HSE06": -8, "DD-r²SCAN": -7, "r²SCAN": -4}}, "meV_per_%_of_strain_under_uniaxial_stress": {"[1 1 0], [1 -1 0]": {"HSE06": -9, "DD-r²SCAN": -9, "r²SCAN": -7}, "[1 0 -1]": {"HSE06": -7, "DD-r²SCAN": -8, "r²SCAN": -5}, "[1 0 1]": {"HSE06": 93, "DD-r²SCAN": 101, "r²SCAN": 93}, "[0 1 -1], [0 1 1]": {"HSE06": -3, "DD-r²SCAN": -2, "r²SCAN": -1}}}}, {"charge": -2, "net_spin_μB": 0, "structure_in_HSE06": {"point_group_within_0.1_Å": "2", "in_words": "One Li has 2 O at 2.05 Å and 2 O at 2.37 to 2.38 Å, and lies 0.17 Å from a site of In, which in the perfect crystal has 6 neighbours at a mean 2.19 Å.", "nearest_atoms_Å": ["Li 0.00 0.00 0.00", "O 1.39 -1.13 -0.99", "O 1.39 1.13 0.99", "O -1.00 -1.63 1.40", "O -1.00 1.63 -1.40"]}, "Bader_charges_and_volumes_in_HSE06": "Li +0.91 e and 3.5 Å³", "elastic_dipole_eV": {"HSE06": [0.9, 0.5, 1.0, -0.5, 0.0, 0.0], "DD-r²SCAN": [0.7, 0.3, 0.8, -0.7, 0.0, 0.0], "r²SCAN": [-0.1, -0.4, -0.1, -0.6, 0.0, 0.0]}, "relaxation_volume_Å3": {"HSE06": 0.8, "DD-r²SCAN": 0.5, "r²SCAN": -0.2}, "relaxation_volume_with_the_Fermi_level_at_the_conduction_band_Å3": {"HSE06": -11.1, "DD-r²SCAN": -10.9, "r²SCAN": -11.0}, "slopes_of_the_formation_energy": {"meV_per_%_of_biaxial_strain": {"(0 0 1)": {"HSE06": -5, "DD-r²SCAN": -3, "r²SCAN": 5}, "(0 1 0)": {"HSE06": -13, "DD-r²SCAN": -12, "r²SCAN": -3}, "(1 0 0)": {"HSE06": -7, "DD-r²SCAN": -3, "r²SCAN": 4}}, "meV_per_%_of_strain_under_uniaxial_stress": {"[1 1 0], [1 -1 0]": {"HSE06": -2, "DD-r²SCAN": -1, "r²SCAN": 2}, "[1 0 -1], [1 0 1]": {"HSE06": -4, "DD-r²SCAN": -4, "r²SCAN": -1}, "[0 1 -1]": {"HSE06": -9, "DD-r²SCAN": -10, "r²SCAN": -6}, "[0 1 1]": {"HSE06": 4, "DD-r²SCAN": 8, "r²SCAN": 9}}}}], "levels": [{"transition": "(0/-2)", "above_the_valence_band_eV": {"HSE06": 1.71, "DD-r²SCAN": 2.11, "r²SCAN": 0.91}, "growth_of_its_distance_from_the_valence_band_meV_per_GPa": {"HSE06": 11, "DD-r²SCAN": 11, "r²SCAN": 10}, "growth_of_its_distance_from_the_conduction_band_meV_per_GPa": {"HSE06": 26, "DD-r²SCAN": 25, "r²SCAN": 24}}], "agreement_of_the_methods": "Each of the defect's volumes and slopes has 3 methods. Of the 13 that aren't close to zero, they differ on the sign of 1 (the volume of the charge -2), and their range is a median 22% of the largest size. They agree on the order of the charges' volumes.", "series_in_HSE06": {"hydrostatic_pressure": {"volume_change_%": [-1.5, 0.0, 1.5], "pressure_GPa": [2.66, 0.0, -2.47], "band_gap_eV": [2.734, 2.637, 2.543], "charge_0": {"change_in_formation_energy_meV": [-53, 0, 38], "mean_distance_from_Li_to_its_6_nearest_O_Å": [2.136, 2.157, 2.178]}, "charge_-2": {"change_in_formation_energy_meV": [7, 0, -22], "mean_distance_from_Li_to_its_2_nearest_O_Å": [2.037, 2.049, 2.06]}, "(0/-2)_above_the_valence_band_eV": [1.74, 1.711, 1.681]}, "biaxial_strain_on_(0 0 1)_unless_another_is_named": {"strain_%": [-2.0, -1.0, 0.0, 1.0, 2.0], "stress_GPa": [-5.54, -2.7, 0.0, 2.56, 4.99], "volume_change_per_unit_strain": 1.02, "band_gap_eV": [2.72, 2.685, 2.637, 2.558, 2.467], "rise_of_the_valence_top_beyond_its_mean_slope_meV": [38, 15, 0, 13, 33], "charge_0": {"plane": ["(0 1 0)", "(0 1 0)", null, "(0 0 1)", "(0 0 1)"], "change_in_formation_energy_meV": [-292, -137, 0, -37, -92], "mean_distance_from_Li_to_its_6_nearest_O_Å": [2.144, 2.15, 2.157, 2.175, 2.194]}, "charge_-2": {"plane": ["(0 0 1)", "(0 0 1)", null, "(0 1 0)", "(0 1 0)"], "change_in_formation_energy_meV": [-94, -31, 0, -47, -125], "mean_distance_from_Li_to_its_2_nearest_O_Å": [2.011, 2.03, 2.049, 2.056, 2.06]}, "(0/-2)_above_the_valence_band_eV": [1.81, 1.763, 1.711, 1.706, 1.695]}, "uniaxial_stress_along_[1 1 0]_unless_another_is_named": {"strain_%": [-1.0, 0.0, 1.0], "stress_GPa": [-1.81, 0.0, 1.74], "volume_change_per_unit_strain": 0.35, "band_gap_eV": [2.654, 2.637, 2.612], "rise_of_the_valence_top_beyond_its_mean_slope_meV": [5, 0, 3], "charge_0": {"direction": ["[1 0 1]", null, "[1 1 0]"], "change_in_formation_energy_meV": [-97, 0, -12], "mean_distance_from_Li_to_its_6_nearest_O_Å": [2.156, 2.157, 2.163]}, "charge_-2": {"direction": ["[0 1 1]", null, "[0 1 -1]"], "change_in_formation_energy_meV": [-17, 0, -17], "mean_distance_from_Li_to_its_2_nearest_O_Å": [2.046, 2.049, 2.042]}, "(0/-2)_above_the_valence_band_eV": [1.751, 1.711, 1.708]}}, "run_times": ["HSE06 relaxation and search for lower states of the perfect supercell, in the DFT code (160 atoms): 33 s on one H200.", "HSE06 relaxation and search for lower states, in the DFT code, 2 runs (160 atoms): 32 to 42 s each on one H200.", "HSE06 relaxations and searches for lower states under strain of the perfect supercell, in the DFT code (160 atoms): 53 s on one H100.", "HSE06 relaxations and searches for lower states under strain of the perfect supercell, in the DFT code, 6 runs (160 atoms): 51 to 116 s each on one H200.", "HSE06 relaxations and searches for lower states under strain, in the DFT code, 2 runs (160 atoms): 211 to 228 s each on one H200.", "DD-r²SCAN relaxation and search for lower states of the perfect supercell, in the DFT code (160 atoms): 50 s on one H100.", "DD-r²SCAN relaxation and search for lower states, in the DFT code, 2 runs (160 atoms): 42 to 47 s each on one H200.", "r²SCAN relaxation and search for lower states of the perfect supercell, in the DFT code (160 atoms): 91 s on 16 vCPUs (AMD EPYC).", "r²SCAN relaxation and search for lower states, in the DFT code, 2 runs (160 atoms): 136 to 139 s each on 16 vCPUs (AMD EPYC)."]}